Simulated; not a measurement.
{"material": "I4/mmm Sr₂TiO₄(001) on P6₃/mmc SrAgP(10-10)", "family": "junctions of semiconductors and insulators", "design": {"substrate": "SrAgP", "film": "Sr2TiO4", "fit": 1}, "method": "One abrupt interface between two stoichiometric slabs in vacuum, at 0 K, with the film strained to the substrate. Indices are on the axes of each space group's standard setting. Each crystal was relaxed beforehand in r²SCAN+rVV10 in VASP. The learned potential PET-MAD ranked its faces and endings, and with D3 chose the arrangement, and but for magnetic metals and some other magnets set the film's thinning and inner displacements and each slab's far face, which DFT holds as they are. r²SCAN+rVV10 in our DFT code (PAW, 480 eV, dipole correction) relaxed up to 6 Å on each side of the interface, and the same atoms of each slab alone, for up to three pairs of endings. The values are those of the pair with the highest work of separation less the cost of its two cuts, which is the potential's less what the bare slabs gain in DFT. Band edges are those of the unstrained bulk crystals in HSE06, plus any spin–orbit shift from r²SCAN in VASP, lined up by the atoms' potentials in each slab's middle, and followed to the interface along any field there.", "check_against_measurements": {"summary": "The valence offsets were compared with published measurements on 103 pairs, whatever face was measured, and the conduction offsets on 40, many of them derived from measured gaps. They were 0.91 and 0.93 eV off (root mean square). Half of the valence offsets were within 0.38 eV, but 19 missed by over 1 eV, and the worst by 3.9 eV. Sorted afterwards, those with a face that is said to be made neutral by a partly filled plane, or with a warning of a field, did no better than predicting no change, and those with a gap of over 6 eV were about 1.2 eV off. The work and the dipole are unchecked. About a fifth of the library was added after this comparison: most of its magnets, ordered alloys and semimetals, every crystal of over 24 atoms, and those with Pr, Nd or a noble gas.", "properties": {"valence offset": {"bar": "missed, with a mean error in a change of 0.92 eV, against a bar of 0.35 and 1.76 for predicting no change", "least_change_taken_as_resolved": "0.95 eV"}, "conduction offset": {"bar": "missed, with a mean error in a change of 0.70 eV, against a bar of 0.35 and 1.42 for predicting no change", "least_change_taken_as_resolved": "0.95 eV"}}}, "known_limit": "Our DFT code often warns that a k-mesh, which is shifted off Γ, lacks the crystal's symmetry. For 107 bulk crystals with that warning, the HSE06 gaps were within 0.1 eV of VASP's. Its effect on the slabs is untested.", "warnings": ["Nothing tests how far the two crystals would react in time, or whether this interface could be grown. Other faces, endings or oxygen contents can give very different values."], "substrate": {"formula": "SrAgP", "space_group": "P6_3/mmc", "lattice_lengths_A": [4.394, 4.394, 8.251], "face": "(10-10)", "cells_in_the_ending": 1, "outer_planes_before_relaxing": "Ag, P at 1.3 Å, Sr₂ at 2.5 Å", "on_the_relaxed_bare_face": "each element's outermost atom lies at a depth of 0.0 Å for Ag, 1.0 Å for P and 2.3 Å for Sr", "hse06_gap_eV": 0.94, "r2scan_rvv10_gap_without_spin_orbit_coupling_eV": 0.6, "spin_orbit_coupling_included": true, "bare_ionisation_energy_eV": 3.63, "bare_electron_affinity_eV": 2.69}, "film": {"formula": "Sr2TiO4", "space_group": "I4/mmm", "lattice_lengths_A": [3.881, 3.881, 12.579], "face": "(001)", "cells_in_the_ending": 1, "outer_planes_before_relaxing": "SrO, TiO₂ at 2.0 Å", "on_the_relaxed_bare_face": "each element's outermost atom lies at a depth of 0.0 Å for O, 0.1 Å for Sr and 2.0 Å for Ti", "note": "The lattice lengths are the unstrained crystal's, and the bare levels the strained film's.", "hse06_gap_eV": 3.53, "r2scan_rvv10_gap_without_spin_orbit_coupling_eV": 2.43, "spin_orbit_coupling_included": true, "bare_ionisation_energy_eV": 4.75, "bare_electron_affinity_eV": 1.21}, "fit": "5 cells of Sr₂TiO₄(001) on 2 of SrAgP(10-10), with [120] along [0001], in 72.5 Å² and 177 atoms; the film is strained by +1.3% and −4.9% in the plane and +1.5% along its normal", "values": {"valence_offset_eV": -2.4, "conduction_offset_eV": 0.19, "work_of_separation_J_per_m2": 0.6, "shortest_distance_across_A": 2.26, "interface_dipole_eV": -1.29, "alignment": "straddling (type I), with the lower conduction edge in SrAgP and the higher valence edge in SrAgP"}, "standard_errors": {}, "definitions": {"valence_offset_eV": "The film's valence edge less the substrate's.", "conduction_offset_eV": "The film's conduction edge less the substrate's.", "work_of_separation_J_per_m2": "The energy to part the interface into two relaxed slabs, with the film still strained.", "shortest_distance_across_A": "The shortest distance between an atom of the substrate and one of the film.", "interface_dipole_eV": "How far joining raises the film's levels against the substrate's, from where a common vacuum level puts them."}, "search": ["the learned potential PET-MAD, with D3's dispersion, relaxed 32 placings, and has a work of separation of 0.66 J/m² for this one", "SrAgP ends, before relaxing and in one cell of its face, in Ag, P at 1.3 Å, Sr₂ at 2.5 Å", "Sr₂TiO₄ ends, before relaxing and in one cell of its face, in SrO, TiO₂ at 2.0 Å"], "other_endings": [], "bonding": "shortest distance across 2.26 Å (O–Ag, the film's atom first); contacts within 1.17 times their covalent radii and 0.7 Å of both atoms' shortest: O–Ag 2.8 per nm² at 2.26–2.27 Å, Sr–P 1.4 per nm² at 3.37 Å", "structure": {"cell_A": [[0.0, 8.251, 0.0], [-8.788, 0.0, 0.0], [0.0, 0.0, 56.0]], "symbols": "Ag P Sr Sr Ag P Ag P Sr Sr Ag P Ag P Sr Sr Ag P Ag P Sr Sr Ag P Ag P Sr Sr Ag P Ag P Sr Sr P Ag Ag P Sr Sr Ag P Ag P Sr Sr Ag P Ag P Sr Sr Ag P Ag P Sr Sr Ag P Ag P Sr Sr Ag P Ag P Sr Sr P Ag O Sr Ti O O Sr O O Sr Ti O O Sr O O Sr Ti O O Sr O O Sr Ti O O Sr O O Sr Ti O O Sr O O Sr Ti O O Sr O O Sr Ti O O Sr O O Sr Ti O O Sr O O Sr Ti O O Sr O O Sr Ti O O Sr O O Sr Ti O O Sr O O Sr Ti O O Sr O O Sr Ti O O Sr O O Sr Ti O O Sr O O Sr Ti O O Sr O", "substrate_atoms": 72, "positions_from_the_learned_potential_A": [[-2.2, 6.19, 6.74], [-4.39, 6.18, 7.72], [-2.19, 0.01, 9.05], [-2.2, 4.12, 9.05], [-0.0, 6.19, 10.25], [-0.0, 2.06, 10.15], [-2.19, 2.06, 11.51], [-2.2, 6.19, 11.51], [-0.0, 0.0, 12.78], [-0.0, 4.13, 12.78], [-2.2, 6.19, 14.05], [-2.2, 2.06, 14.05], [-4.39, 2.06, 15.31], [-4.39, 6.19, 15.31], [-2.2, 0.0, 16.58], [-2.2, 4.13, 16.58], [-0.0, 6.19, 17.85], [-0.0, 2.06, 17.85], [-2.2, 2.06, 19.12], [-2.2, 6.19, 19.12], [-0.0, 0.0, 20.39], [-0.0, 4.13, 20.39], [-2.2, 6.19, 21.66], [-2.2, 2.06, 21.66], [-4.39, 2.06, 22.92], [-4.39, 6.19, 22.92], [-2.2, 0.0, 24.19], [-2.2, 4.13, 24.19], [-8.79, 6.14, 25.47], [-0.0, 2.09, 25.44], [-2.19, 2.06, 26.73], [-2.2, 6.2, 26.82], [-4.37, 0.05, 28.03], [-4.41, 4.13, 27.82], [-2.2, 2.08, 29.25], [-4.41, 2.37, 30.35], [-6.59, 6.19, 6.74], [-8.79, 6.18, 7.72], [-6.59, 0.01, 9.05], [-6.59, 4.12, 9.05], [-4.4, 6.19, 10.25], [-4.39, 2.06, 10.15], [-6.59, 2.06, 11.51], [-6.59, 6.19, 11.51], [-4.39, 0.0, 12.78], [-4.39, 4.13, 12.78], [-6.59, 6.19, 14.05], [-6.59, 2.06, 14.05], [-8.79, 2.06, 15.31], [-8.79, 6.19, 15.31], [-6.59, 0.0, 16.58], [-6.59, 4.13, 16.58], [-4.39, 6.19, 17.85], [-4.39, 2.06, 17.85], [-6.59, 2.06, 19.12], [-6.59, 6.19, 19.12], [-4.39, 0.0, 20.39], [-4.39, 4.13, 20.39], [-6.59, 6.19, 21.66], [-6.59, 2.06, 21.66], [-8.79, 2.06, 22.92], [-8.79, 6.19, 22.92], [-6.59, 0.0, 24.19], [-6.59, 4.13, 24.19], [-4.39, 6.24, 25.47], [-4.39, 2.05, 25.44], [-6.59, 2.06, 26.69], [-6.59, 6.2, 26.82], [-8.77, 0.0, 27.82], [-0.02, 4.08, 28.02], [-6.6, 2.06, 29.2], [-8.78, 1.76, 30.35], [-8.37, 1.25, 49.26], [-5.72, 0.43, 49.12], [-8.36, 1.25, 47.3], [-7.5, 7.84, 47.28], [-6.61, 2.07, 47.29], [-5.72, 0.43, 45.4], [-8.37, 1.25, 45.26], [-5.73, 0.43, 42.92], [-8.36, 1.25, 42.77], [-5.72, 0.42, 40.9], [-6.61, 2.07, 40.9], [-7.48, 7.85, 40.9], [-8.36, 1.25, 39.03], [-5.73, 0.42, 38.89], [-8.36, 1.26, 36.51], [-5.7, 0.39, 36.4], [-8.37, 1.26, 34.56], [-7.49, 7.85, 34.5], [-6.61, 2.07, 34.48], [-5.79, 0.42, 32.64], [-3.08, 7.79, 32.56], [-4.86, 2.9, 49.26], [-2.2, 2.08, 49.12], [-4.84, 2.9, 47.3], [-3.98, 1.24, 47.28], [-3.1, 3.72, 47.29], [-2.21, 2.08, 45.4], [-4.85, 2.9, 45.26], [-2.21, 2.08, 42.92], [-4.85, 2.9, 42.77], [-2.21, 2.07, 40.9], [-3.09, 3.72, 40.9], [-3.97, 1.25, 40.9], [-4.84, 2.9, 39.03], [-2.21, 2.07, 38.89], [-4.86, 2.89, 36.51], [-2.21, 2.07, 36.4], [-4.84, 2.9, 34.56], [-3.99, 1.25, 34.49], [-3.1, 3.72, 34.52], [-2.2, 2.08, 32.65], [-8.39, 1.23, 32.5], [-6.61, 6.2, 49.26], [-3.96, 5.38, 49.12], [-6.6, 6.2, 47.3], [-5.74, 4.54, 47.28], [-4.86, 7.02, 47.29], [-3.96, 5.38, 45.4], [-6.61, 6.2, 45.26], [-3.97, 5.38, 42.92], [-6.6, 6.2, 42.77], [-3.97, 5.38, 40.9], [-4.85, 7.02, 40.9], [-5.73, 4.55, 40.9], [-6.6, 6.2, 39.03], [-3.97, 5.37, 38.89], [-6.61, 6.2, 36.53], [-3.95, 5.4, 36.4], [-6.6, 6.2, 34.49], [-5.73, 4.54, 34.5], [-4.86, 7.02, 34.52], [-3.95, 5.37, 32.69], [-1.35, 4.6, 32.57], [-3.1, 7.85, 49.26], [-0.45, 7.03, 49.12], [-3.08, 7.85, 47.3], [-2.23, 6.19, 47.28], [-1.34, 0.42, 47.29], [-0.45, 7.03, 45.4], [-3.1, 7.85, 45.26], [-0.45, 7.03, 42.92], [-3.09, 7.85, 42.77], [-0.45, 7.03, 40.9], [-1.33, 0.42, 40.9], [-2.21, 6.2, 40.9], [-3.09, 7.85, 39.03], [-0.45, 7.02, 38.89], [-3.12, 7.87, 36.55], [-0.47, 7.0, 36.4], [-3.09, 7.85, 34.48], [-2.22, 6.2, 34.58], [-1.33, 0.42, 34.52], [-0.46, 7.03, 32.69], [-6.61, 6.2, 32.54], [-1.34, 4.55, 49.26], [-7.48, 3.73, 49.12], [-1.33, 4.55, 47.3], [-0.47, 2.89, 47.28], [-8.37, 5.37, 47.29], [-7.48, 3.73, 45.4], [-1.34, 4.55, 45.26], [-7.48, 3.73, 42.92], [-1.33, 4.55, 42.77], [-7.48, 3.73, 40.9], [-8.36, 5.37, 40.9], [-0.45, 2.9, 40.9], [-1.33, 4.55, 39.03], [-7.48, 3.72, 38.89], [-1.31, 4.53, 36.55], [-7.5, 3.76, 36.39], [-1.32, 4.55, 34.48], [-0.45, 2.89, 34.49], [-8.36, 5.37, 34.52], [-7.41, 3.74, 32.64], [-4.83, 2.92, 32.5]], "relaxed_positions_A": [[-2.2, 6.19, 6.74], [-4.39, 6.18, 7.72], [-2.19, 0.01, 9.05], [-2.2, 4.12, 9.05], [-0.0, 6.19, 10.25], [-0.0, 2.06, 10.15], [-2.19, 2.06, 11.51], [-2.2, 6.19, 11.51], [0.0, 0.0, 12.78], [0.0, 4.13, 12.78], [-2.2, 6.19, 14.05], [-2.2, 2.06, 14.05], [-4.39, 2.06, 15.31], [-4.39, 6.19, 15.31], [-2.2, 0.0, 16.58], [-2.2, 4.13, 16.58], [0.0, 6.19, 17.85], [0.0, 2.06, 17.85], [-2.2, 2.06, 19.12], [-2.2, 6.19, 19.12], [0.0, 0.0, 20.39], [0.0, 4.13, 20.39], [-2.2, 6.19, 21.66], [-2.2, 2.06, 21.66], [-4.39, 2.06, 22.92], [-4.39, 6.19, 22.92], [-2.2, 0.0, 24.19], [-2.2, 4.13, 24.19], [-8.79, 6.15, 25.46], [-0.01, 2.07, 25.45], [-2.2, 2.06, 26.73], [-2.2, 6.19, 26.82], [-4.38, 0.05, 28.02], [-4.4, 4.13, 27.84], [-2.2, 2.06, 29.27], [-4.41, 2.36, 30.34], [-6.59, 6.19, 6.74], [-8.79, 6.18, 7.72], [-6.59, 0.01, 9.05], [-6.59, 4.12, 9.05], [-4.4, 6.19, 10.25], [-4.39, 2.06, 10.15], [-6.59, 2.06, 11.51], [-6.59, 6.19, 11.51], [-4.39, 0.0, 12.78], [-4.39, 4.13, 12.78], [-6.59, 6.19, 14.05], [-6.59, 2.06, 14.05], [-8.79, 2.06, 15.31], [-8.79, 6.19, 15.31], [-6.59, 0.0, 16.58], [-6.59, 4.13, 16.58], [-4.39, 6.19, 17.85], [-4.39, 2.06, 17.85], [-6.59, 2.06, 19.12], [-6.59, 6.19, 19.12], [-4.39, 0.0, 20.39], [-4.39, 4.13, 20.39], [-6.59, 6.19, 21.66], [-6.59, 2.06, 21.66], [-8.79, 2.06, 22.92], [-8.79, 6.19, 22.92], [-6.59, 0.0, 24.19], [-6.59, 4.13, 24.19], [-4.39, 6.23, 25.46], [-4.39, 2.05, 25.45], [-6.59, 2.06, 26.7], [-6.59, 6.19, 26.82], [-8.78, -0.01, 27.86], [-0.01, 4.07, 28.01], [-6.6, 2.06, 29.22], [-8.78, 1.77, 30.34], [-8.37, 1.25, 49.24], [-5.72, 0.43, 49.1], [-8.36, 1.25, 47.28], [-7.5, 7.84, 47.26], [-6.61, 2.07, 47.27], [-5.72, 0.42, 45.38], [-8.37, 1.25, 45.24], [-5.73, 0.42, 42.9], [-8.36, 1.25, 42.75], [-5.72, 0.42, 40.88], [-6.61, 2.07, 40.88], [-7.48, 7.85, 40.88], [-8.36, 1.25, 39.01], [-5.73, 0.42, 38.87], [-8.36, 1.25, 36.52], [-5.7, 0.39, 36.38], [-8.36, 1.25, 34.56], [-7.49, 7.85, 34.5], [-6.6, 2.07, 34.49], [-5.8, 0.42, 32.62], [-3.07, 7.8, 32.55], [-4.86, 2.9, 49.24], [-2.2, 2.08, 49.1], [-4.84, 2.9, 47.28], [-3.99, 1.24, 47.26], [-3.1, 3.72, 47.27], [-2.21, 2.08, 45.38], [-4.86, 2.9, 45.24], [-2.21, 2.08, 42.9], [-4.85, 2.9, 42.75], [-2.21, 2.07, 40.88], [-3.09, 3.72, 40.88], [-3.97, 1.25, 40.88], [-4.85, 2.9, 39.01], [-2.21, 2.07, 38.87], [-4.85, 2.89, 36.52], [-2.21, 2.07, 36.39], [-4.84, 2.89, 34.56], [-3.98, 1.25, 34.49], [-3.09, 3.72, 34.52], [-2.21, 2.08, 32.64], [-8.38, 1.23, 32.5], [-6.61, 6.2, 49.24], [-3.96, 5.38, 49.1], [-6.6, 6.2, 47.28], [-5.74, 4.54, 47.26], [-4.86, 7.02, 47.27], [-3.97, 5.38, 45.38], [-6.61, 6.2, 45.24], [-3.97, 5.38, 42.9], [-6.6, 6.2, 42.75], [-3.97, 5.38, 40.88], [-4.85, 7.02, 40.88], [-5.73, 4.55, 40.88], [-6.6, 6.2, 39.01], [-3.97, 5.37, 38.87], [-6.6, 6.2, 36.52], [-3.95, 5.4, 36.39], [-6.6, 6.2, 34.48], [-5.72, 4.54, 34.49], [-4.85, 7.02, 34.5], [-3.95, 5.36, 32.67], [-1.35, 4.6, 32.55], [-3.1, 7.85, 49.24], [-0.45, 7.03, 49.1], [-3.08, 7.85, 47.28], [-2.23, 6.19, 47.26], [-1.34, 0.42, 47.27], [-0.45, 7.03, 45.38], [-3.1, 7.85, 45.24], [-0.45, 7.03, 42.9], [-3.09, 7.85, 42.75], [-0.45, 7.03, 40.88], [-1.33, 0.42, 40.88], [-2.21, 6.2, 40.88], [-3.09, 7.85, 39.01], [-0.45, 7.02, 38.87], [-3.12, 7.87, 36.54], [-0.47, 7.0, 36.39], [-3.09, 7.85, 34.47], [-2.21, 6.2, 34.57], [-1.33, 0.42, 34.51], [-0.47, 7.04, 32.66], [-6.61, 6.2, 32.52], [-1.34, 4.55, 49.24], [-7.48, 3.73, 49.1], [-1.33, 4.55, 47.28], [-0.47, 2.89, 47.26], [-8.37, 5.37, 47.27], [-7.48, 3.73, 45.38], [-1.34, 4.55, 45.24], [-7.48, 3.73, 42.9], [-1.33, 4.55, 42.75], [-7.48, 3.72, 40.88], [-8.36, 5.37, 40.88], [-0.45, 2.9, 40.88], [-1.33, 4.55, 39.01], [-7.48, 3.72, 38.87], [-1.31, 4.53, 36.55], [-7.5, 3.76, 36.38], [-1.32, 4.55, 34.47], [-0.45, 2.9, 34.49], [-8.36, 5.38, 34.5], [-7.41, 3.73, 32.62], [-4.83, 2.92, 32.5]], "largest_force_eV_per_A": 0.037}, "run_times": ["structure search with the learned potential PET-MAD and D3 (177 atoms): 312 s on 16 vCPUs (AMD EPYC).", "r²SCAN+rVV10 potentials and edges of a bulk crystal in our DFT code, 2 runs (6 to 7 atoms): 4 s each on 16 vCPUs (AMD EPYC).", "HSE06 band edges of a bulk crystal in our DFT code, 2 runs (6 to 7 atoms): 5 to 20 s each on 16 vCPUs (AMD EPYC, Intel Xeon).", "r²SCAN+rVV10 relaxation of a slab in our DFT code, 3 runs (72 to 177 atoms): 70 to 672 s each on 16 vCPUs (Intel Xeon).", "r²SCAN+rVV10 single point of a slab in our DFT code (177 atoms): 571 s on 60 vCPUs (Intel Xeon).", "r²SCAN+rVV10 single point of a slab in our DFT code, 2 runs (72 to 105 atoms): 63 to 112 s each on 16 vCPUs (AMD EPYC, Intel Xeon)."]}